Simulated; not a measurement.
{"formula": "FrCeZnTe3", "space_group": "Cmcm", "property": "Bader charges", "method": {"name": "r²SCAN+rVV10, with Bader's analysis of the density", "program": "our DFT code", "known_error": "In our tests on over 100 crystals, our DFT code's and VASP's mean charges of an element differed by 0.01 e in the median, and by about 0.3 e at most, in perchlorates, where our DFT code's match a calculation with all the electrons."}, "notes": ["A Bader charge is not an oxidation state: in a salt it's usually smaller, and in an alloy it also counts how the atoms share the space.", "Our own script averages the atoms' charges, and gives any maximum of the density on a bond between two like atoms of a non-metal or metalloid to those atoms.", "The values leave out spin–orbit coupling.", "The remaining notes are on the crystal's structure and ground state.", "Nearly all the compounds of Fr from which the hull is built are copies of like elements' compounds, so a missing competing phase is likelier than usual.", "r²SCAN leaves the 4f electron of trivalent Ce at the Fermi level, which can make an insulator a metal. A partly filled 4f shell has several states in r²SCAN, and a calculation can end in one that is up to 0.1 eV per atom above the lowest.", "r²SCAN+rVV10 can choose the wrong magnetic order, or give one to a crystal that really has none."], "caution": "The crystal's structure or ground state is in some doubt; see the notes after the results.", "structure": {"cell": {"a": 4.516, "b": 16.98, "c": 12.034}, "sites": [["Fr", "4c", 0, 0.2588, 0.25], ["Ce", "4a", 0, 0, 0], ["Zn", "4c", 0, 0.541, 0.25], ["Te", "4c", 0, 0.9447, 0.25], ["Te", "8f", 0, 0.3758, 0.5644]], "relaxed_in": "r²SCAN+rVV10", "starting_structure": "a guess, made by putting other elements into another crystal's structure, with its cell estimated from like compounds, by learned potentials and a fit to DFT's volumes"}, "values": {"mean_charges_e": {"Fr": 0.79, "Ce": 1.7, "Zn": 0.53, "Te": -1.01}, "mean_basin_volumes_Å3": {"Fr": 44.5, "Ce": 22.3, "Zn": 17.1, "Te": 48.9}}, "ground_state": {"method": "r²SCAN+rVV10", "program": "our DFT code", "energy_above_hull_meV_per_atom": 0, "magnetic_order": "antiferromagnetic", "kind_of_order_is_decided_in_this_method": false}, "notes_on_the_results": {"notes": ["The remaining notes are on the crystal's structure and ground state.", "The magnetic order is undecided, since the states that were compared may fill their orbitals differently.", "Beside the open 4f shell of trivalent Ce, the gap in r²SCAN+rVV10 usually opens at the 4f levels, and one of this size was typically a third of HSE06's in our tests."]}, "run_times": {"this_property": ["Our DFT code, r²SCAN+rVV10 single point with Bader charges (24 atoms, 48 k-points, spin-polarised): 3.1 min on 16 vCPUs (Intel Xeon)."]}}